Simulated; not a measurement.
{"formula": "ThNAt", "space_group": "P4/nmm", "property": "Bader charges", "method": {"name": "r²SCAN+rVV10, with Bader's analysis of the density", "program": "our DFT code", "known_error": "In our tests on over 100 crystals, our DFT code's and VASP's mean charges of an element differed by 0.01 e in the median, and by about 0.3 e at most, in perchlorates, where our DFT code's match a calculation with all the electrons."}, "notes": ["A Bader charge is not an oxidation state: in a salt it's usually smaller, and in an alloy it also counts how the atoms share the space.", "Our own script averages the atoms' charges, and gives any maximum of the density on a bond between two like atoms of a non-metal or metalloid to those atoms.", "The values leave out spin–orbit coupling.", "The remaining notes are on the crystal's structure and ground state.", "Nearly all the compounds of At from which the hull is built are copies of like elements' compounds, so a missing competing phase is likelier than usual.", "Spin–orbit coupling, left out unless a result names it, is strong in At. In our r²SCAN tests it raised four astatides' formation energies by 0.2 eV per At atom, lowered KAtF₄'s by as much, and narrowed the astatides' gaps by up to 0.9 eV.", "The gap in r²SCAN+rVV10 is typically 20 to 30% too narrow, by our tests.", "With spin–orbit coupling a gap in r²SCAN+rVV10 is usually too narrow, so it needn't be nearer the real one than the gap without."], "values": {"mean_charges_e": {"Th": 2.38, "N": -1.73, "At": -0.65}, "mean_basin_volumes_Å3": {"Th": 20.9, "N": 13.9, "At": 47.4}}, "structure": {"origin_choice": 2, "cell": {"a": 4.134, "c": 9.618}, "sites": [["Th", "2c", 0.25, 0.25, 0.1169], ["N", "2a", 0.75, 0.25, 0], ["At", "2c", 0.25, 0.25, 0.6655]], "relaxed_in": "r²SCAN+rVV10", "starting_structure": "a guess, made by putting other elements into another crystal's structure, with its cell estimated from like compounds, by learned potentials and a fit to DFT's volumes"}, "ground_state": {"method": "r²SCAN+rVV10", "program": "our DFT code", "energy_above_hull_meV_per_atom": 0, "magnetic_order": "none"}, "run_times": {"this_property": ["Our DFT code, r²SCAN+rVV10 single point with Bader charges (6 atoms, 256 k-points): 34 s on 4 vCPUs (Intel Xeon)."]}}